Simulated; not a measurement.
{"series": "Solutes and the host's own atoms diffusing along the Σ5 (001) twist boundary of Cu (fcc)", "what_changes": "the moving element", "about": "These values are gathered from the members' own records, and the series may have further members that aren't given here. A pair of members is compared in the methods that have both. The methods disagree on it if two put it in opposite orders, each by more than any stated margin, and it's otherwise too close to tell if one is within that margin. Signs are counted likewise. A percentage is null where the mean size is within the margin. Agreement between methods doesn't show that they're right.", "quantities": [{"quantity": "activation energy in the easiest direction, in eV", "methods_and_checks": [{"for": ["H", "C", "N", "O", "F", "Mg", "Al", "Si", "P", "S", "Cl", "Ti", "Ni", "Cu's own atoms", "Zn", "Zr", "Ru", "Pd", "Ag", "In", "Ta", "Bi"], "about": "r²SCAN forms and saddles in the DFT code, from a learned potential's search, with the other methods as single points on those structures, scaled to their own lattices. They're at 0 K, with one defect in a small periodic cell. Each activation energy counts from the lowest state in its own cell, so a boundary that binds the mover can have a higher one than the crystal and still carry more. H, B, C, N and O were made to travel only as interstitials. This sort missed its lab check, of activation energies in metals. Differences between guests in one metal were off by 0.41 eV, or 148% of their measured size. Differences between metals' self-diffusion were off by 0.50 eV, or 54% of their measured size. Most guests' measurements are of the triple product, which includes segregation, and were compared with the route's top over the guest in the perfect crystal. The median of three of our higher-energy boundaries stood for a polycrystal. Each was taken in its easiest direction, though a real polycrystal needs the harder ones too."}, {"for": ["Mn", "Co"], "about": "r²SCAN forms and saddles in the DFT code, from a learned potential's search, with the other methods as single points on those structures, scaled to their own lattices. They're at 0 K, with one defect in a small periodic cell. Each activation energy counts from the lowest state in its own cell, so a boundary that binds the mover can have a higher one than the crystal and still carry more. H, B, C, N and O were made to travel only as interstitials. This sort missed its lab check, of activation energies in metals. Differences between guests in one metal were off by 0.41 eV, or 148% of their measured size. Differences between metals' self-diffusion were off by 0.50 eV, or 54% of their measured size. Most guests' measurements are of the triple product, which includes segregation, and were compared with the route's top over the guest in the perfect crystal. The median of three of our higher-energy boundaries stood for a polycrystal. Each was taken in its easiest direction, though a real polycrystal needs the harder ones too."}], "members": [{"member": "H", "r²SCAN": 0.26, "PBEsol": 0.28, "RPBE": 0.22}, {"member": "C", "note": "For C as an interstitial, at the boundary: its highest hop along [-130] moves 5 atoms at once, by 7.5 Å in all, in a cell only 8.0 Å wide, so its barrier may depend on that width.", "r²SCAN": 0.69, "PBEsol": 0.74, "RPBE": 0.6}, {"member": "N", "note": "For N as an interstitial, at the boundary: its highest hop along [310] moves 5 atoms at once, by 6.4 Å in all, in a cell only 8.0 Å wide, so its barrier may depend on that width.", "r²SCAN": 0.48, "PBEsol": 0.49, "RPBE": 0.42}, {"member": "O", "r²SCAN": 0.24, "PBEsol": 0.25, "RPBE": 0.21}, {"member": "F", "note": "For F in place of Cu, with one Cu vacancy, at the boundary: at its highest point in either direction the two sides have sheared by 0.4 Å, which one defect couldn't do to a wide boundary, so that barrier may depend on the cell's width. For F as an interstitial, at the boundary: its highest hop along [310] moves 5 atoms at once, by 7.1 Å in all, in a cell only 8.0 Å wide, so its barrier may depend on that width.", "r²SCAN": 0.46, "PBEsol": 0.46, "RPBE": 0.45}, {"member": "Mg", "note": "For Mg in place of Cu, with one Cu vacancy, at the boundary: at its highest point in either direction the two sides have sheared by 0.4 Å, which one defect couldn't do to a wide boundary, so that barrier may depend on the cell's width. For Mg in place of Cu, with one Cu vacancy, at the boundary: its highest hop along [310] moves 4 atoms at once, by 6.6 Å in all, in a cell only 8.0 Å wide, so its barrier may depend on that width. ", "r²SCAN": 0.84, "PBEsol": 0.88, "RPBE": 0.72}, {"member": "Al", "note": "For Al in place of Cu, with one Cu vacancy, at the boundary: its highest hop along [-130] moves 4 atoms at once, by 6.4 Å in all, in a cell only 8.0 Å wide, so its barrier may depend on that width.", "r²SCAN": 0.89, "PBEsol": 0.92, "RPBE": 0.76}, {"member": "Si", "note": "For Si in place of Cu, with one Cu vacancy, at the boundary: at its highest point in either direction the two sides have sheared by 0.4 Å, which one defect couldn't do to a wide boundary, so that barrier may depend on the cell's width. For Si as an interstitial, or on a site beside an interstitial Cu atom, at the boundary: its highest hop along [310] moves 5 atoms at once, by 9.6 Å in all, in a cell only 8.0 Å wide, so its barrier may depend on that width.", "r²SCAN": 0.86, "PBEsol": 0.9, "RPBE": 0.75}, {"member": "P", "r²SCAN": 0.66, "PBEsol": 0.7, "RPBE": 0.5}, {"member": "S", "note": "For S as an interstitial, or on a site beside an interstitial Cu atom, at the boundary: its highest hop along [-130] moves 5 atoms at once, by 7.0 Å in all, in a cell only 8.0 Å wide, so its barrier may depend on that width.", "r²SCAN": 0.68, "PBEsol": 0.7, "RPBE": 0.55}, {"member": "Cl", "note": "For Cl in place of Cu, with one Cu vacancy, at the boundary: its highest hop along [310] moves 4 atoms at once, by 7.4 Å in all, in a cell only 8.0 Å wide, so its barrier may depend on that width.", "r²SCAN": 0.79, "PBEsol": 0.83, "RPBE": 0.68}, {"member": "Ti", "note": "For Ti in place of Cu, with one Cu vacancy, at the boundary: at its highest point in either direction the two sides have sheared by 0.4 Å, which one defect couldn't do to a wide boundary, so that barrier may depend on the cell's width. ", "r²SCAN": 0.87, "PBEsol": 0.91, "RPBE": 0.75}, {"member": "Mn", "note": "For Mn in place of Cu, with one Cu vacancy, at the boundary: at its highest point along [310] the two sides have sheared by 0.4 Å, which one defect couldn't do to a wide boundary, so that barrier may depend on the cell's width.", "r²SCAN": 0.91, "PBEsol": 1.01, "RPBE": 0.8}, {"member": "Co", "r²SCAN": 0.94, "PBEsol": 1.01, "RPBE": 0.8}, {"member": "Ni", "r²SCAN": 1.0, "PBEsol": 1.04, "RPBE": 0.86}, {"member": "Cu's own atoms", "r²SCAN": 0.81, "PBEsol": 0.85, "RPBE": 0.68}, {"member": "Zn", "r²SCAN": 0.9, "PBEsol": 0.94, "RPBE": 0.74}, {"member": "Zr", "note": "For Zr in place of Cu, with one Cu vacancy, at the boundary: in this narrow cell it can travel through its periodic image, by a closed row of displaced atoms or by leaving a part of itself behind, which is no lone defect's route. Such forms, and the hops whose proposed paths do so, were set aside. ", "r²SCAN": 0.83, "PBEsol": 0.86, "RPBE": 0.74}, {"member": "Ru", "note": "For Ru in place of Cu, with one Cu vacancy, at the boundary: at its highest point in either direction the two sides have sheared by 0.4 Å, which one defect couldn't do to a wide boundary, so that barrier may depend on the cell's width. ", "r²SCAN": 1.08, "PBEsol": 1.11, "RPBE": 0.92}, {"member": "Pd", "r²SCAN": 1.07, "PBEsol": 1.12, "RPBE": 0.9}, {"member": "Ag", "note": "For Ag in place of Cu, with one Cu vacancy, at the boundary: at its highest point along [310] the two sides have sheared by 0.4 Å, which one defect couldn't do to a wide boundary, so that barrier may depend on the cell's width.", "r²SCAN": 0.94, "PBEsol": 1.01, "RPBE": 0.79}, {"member": "In", "note": "For In in place of Cu, with one Cu vacancy, at the boundary: at its highest point in either direction the two sides have sheared by 0.4 Å, which one defect couldn't do to a wide boundary, so that barrier may depend on the cell's width. For In in place of Cu, with one Cu vacancy, at the boundary: its highest hop along [310] moves 4 atoms at once, by 6.7 Å in all, in a cell only 8.0 Å wide, so its barrier may depend on that width. ", "r²SCAN": 0.87, "PBEsol": 0.91, "RPBE": 0.73}, {"member": "Ta", "r²SCAN": 0.96, "PBEsol": 0.99, "RPBE": 0.84}, {"member": "Bi", "note": "For Bi in place of Cu, with one Cu vacancy, at the boundary: its highest hop along [-130] moves 4 atoms at once, by 6.9 Å in all, in a cell only 8.0 Å wide, so its barrier may depend on that width. ", "r²SCAN": 0.86, "PBEsol": 0.93, "RPBE": 0.78}], "agreement": {"margin": 0.05, "PBEsol against r²SCAN": {"on_each_member's_sign": {"agree": 24, "disagree": 0}, "on_each_pair's_order": {"agree": 217, "disagree": 0, "too_close_to_tell": 59}, "mean_difference": 0.0396, "mean_absolute_difference_as_percent_of_the_mean_size": 5.0, "mean_absolute_difference_in_changes_between_members_as_percent_of_their_mean_size": 9.8}, "RPBE against r²SCAN": {"on_each_member's_sign": {"agree": 24, "disagree": 0}, "on_each_pair's_order": {"agree": 207, "disagree": 0, "too_close_to_tell": 69}, "mean_difference": -0.112, "mean_absolute_difference_as_percent_of_the_mean_size": 14.3, "mean_absolute_difference_in_changes_between_members_as_percent_of_their_mean_size": 19.8}}}, {"quantity": "segregation energy of the lowest state, in eV (negative where it's bound)", "methods_and_checks": [{"for": ["H", "C", "N", "O", "F", "Mg", "Al", "Si", "P", "S", "Cl", "Ti", "Ni", "Zn", "Zr", "Ru", "Pd", "Ag", "In", "Ta", "Bi"], "about": "r²SCAN forms and saddles in the DFT code, from a learned potential's search, with the other methods as single points on those structures, scaled to their own lattices. They're at 0 K, with one defect in a small periodic cell. Each activation energy counts from the lowest state in its own cell, so a boundary that binds the mover can have a higher one than the crystal and still carry more. H, B, C, N and O were made to travel only as interstitials. This sort missed its lab check, of activation energies in metals. Differences between guests in one metal were off by 0.41 eV, or 148% of their measured size. Differences between metals' self-diffusion were off by 0.50 eV, or 54% of their measured size. Most guests' measurements are of the triple product, which includes segregation, and were compared with the route's top over the guest in the perfect crystal. The median of three of our higher-energy boundaries stood for a polycrystal. Each was taken in its easiest direction, though a real polycrystal needs the harder ones too."}, {"for": ["Mn", "Co"], "about": "r²SCAN forms and saddles in the DFT code, from a learned potential's search, with the other methods as single points on those structures, scaled to their own lattices. They're at 0 K, with one defect in a small periodic cell. Each activation energy counts from the lowest state in its own cell, so a boundary that binds the mover can have a higher one than the crystal and still carry more. H, B, C, N and O were made to travel only as interstitials. This sort missed its lab check, of activation energies in metals. Differences between guests in one metal were off by 0.41 eV, or 148% of their measured size. Differences between metals' self-diffusion were off by 0.50 eV, or 54% of their measured size. Most guests' measurements are of the triple product, which includes segregation, and were compared with the route's top over the guest in the perfect crystal. The median of three of our higher-energy boundaries stood for a polycrystal. Each was taken in its easiest direction, though a real polycrystal needs the harder ones too."}], "members": [{"member": "H", "r²SCAN": -0.19, "PBEsol": -0.14, "RPBE": -0.15}, {"member": "C", "note": "For C as an interstitial, at the boundary: its highest hop along [-130] moves 5 atoms at once, by 7.5 Å in all, in a cell only 8.0 Å wide, so its barrier may depend on that width.", "r²SCAN": -0.87, "PBEsol": -0.91, "RPBE": -0.6}, {"member": "N", "note": "For N as an interstitial, at the boundary: its highest hop along [310] moves 5 atoms at once, by 6.4 Å in all, in a cell only 8.0 Å wide, so its barrier may depend on that width.", "r²SCAN": -0.66, "PBEsol": -0.67, "RPBE": -0.49}, {"member": "O", "r²SCAN": -0.85, "PBEsol": -0.89, "RPBE": -0.72}, {"member": "F", "note": "For F in place of Cu, with one Cu vacancy, at the boundary: at its highest point in either direction the two sides have sheared by 0.4 Å, which one defect couldn't do to a wide boundary, so that barrier may depend on the cell's width. For F as an interstitial, at the boundary: its highest hop along [310] moves 5 atoms at once, by 7.1 Å in all, in a cell only 8.0 Å wide, so its barrier may depend on that width.", "r²SCAN": -0.77, "PBEsol": -0.7, "RPBE": -0.65}, {"member": "Mg", "note": "For Mg in place of Cu, with one Cu vacancy, at the boundary: at its highest point in either direction the two sides have sheared by 0.4 Å, which one defect couldn't do to a wide boundary, so that barrier may depend on the cell's width. For Mg in place of Cu, with one Cu vacancy, at the boundary: its highest hop along [310] moves 4 atoms at once, by 6.6 Å in all, in a cell only 8.0 Å wide, so its barrier may depend on that width. ", "r²SCAN": -0.47, "PBEsol": -0.49, "RPBE": -0.41}, {"member": "Al", "note": "For Al in place of Cu, with one Cu vacancy, at the boundary: its highest hop along [-130] moves 4 atoms at once, by 6.4 Å in all, in a cell only 8.0 Å wide, so its barrier may depend on that width.", "r²SCAN": -0.09, "PBEsol": -0.13, "RPBE": -0.05}, {"member": "Si", "note": "For Si in place of Cu, with one Cu vacancy, at the boundary: at its highest point in either direction the two sides have sheared by 0.4 Å, which one defect couldn't do to a wide boundary, so that barrier may depend on the cell's width. For Si as an interstitial, or on a site beside an interstitial Cu atom, at the boundary: its highest hop along [310] moves 5 atoms at once, by 9.6 Å in all, in a cell only 8.0 Å wide, so its barrier may depend on that width.", "r²SCAN": -0.14, "PBEsol": -0.15, "RPBE": -0.14}, {"member": "P", "r²SCAN": -0.5, "PBEsol": -0.46, "RPBE": -0.44}, {"member": "S", "note": "For S as an interstitial, or on a site beside an interstitial Cu atom, at the boundary: its highest hop along [-130] moves 5 atoms at once, by 7.0 Å in all, in a cell only 8.0 Å wide, so its barrier may depend on that width.", "r²SCAN": -0.7, "PBEsol": -0.64, "RPBE": -0.57}, {"member": "Cl", "note": "For Cl in place of Cu, with one Cu vacancy, at the boundary: its highest hop along [310] moves 4 atoms at once, by 7.4 Å in all, in a cell only 8.0 Å wide, so its barrier may depend on that width.", "r²SCAN": -0.94, "PBEsol": -0.8, "RPBE": -0.82}, {"member": "Ti", "note": "For Ti in place of Cu, with one Cu vacancy, at the boundary: at its highest point in either direction the two sides have sheared by 0.4 Å, which one defect couldn't do to a wide boundary, so that barrier may depend on the cell's width. ", "r²SCAN": -0.3, "PBEsol": -0.29, "RPBE": -0.22}, {"member": "Mn", "note": "For Mn in place of Cu, with one Cu vacancy, at the boundary: at its highest point along [310] the two sides have sheared by 0.4 Å, which one defect couldn't do to a wide boundary, so that barrier may depend on the cell's width.", "r²SCAN": -0.24, "PBEsol": -0.14, "RPBE": -0.15}, {"member": "Co", "r²SCAN": -0.06, "PBEsol": 0.01, "RPBE": 0.0}, {"member": "Ni", "r²SCAN": 0.01, "PBEsol": 0.02, "RPBE": 0.01}, {"member": "Zn", "r²SCAN": -0.12, "PBEsol": -0.13, "RPBE": -0.11}, {"member": "Zr", "note": "For Zr in place of Cu, with one Cu vacancy, at the boundary: in this narrow cell it can travel through its periodic image, by a closed row of displaced atoms or by leaving a part of itself behind, which is no lone defect's route. Such forms, and the hops whose proposed paths do so, were set aside. ", "r²SCAN": -0.88, "PBEsol": -0.86, "RPBE": -0.71}, {"member": "Ru", "note": "For Ru in place of Cu, with one Cu vacancy, at the boundary: at its highest point in either direction the two sides have sheared by 0.4 Å, which one defect couldn't do to a wide boundary, so that barrier may depend on the cell's width. ", "r²SCAN": -0.09, "PBEsol": -0.05, "RPBE": 0.03}, {"member": "Pd", "r²SCAN": -0.31, "PBEsol": -0.29, "RPBE": -0.23}, {"member": "Ag", "note": "For Ag in place of Cu, with one Cu vacancy, at the boundary: at its highest point along [310] the two sides have sheared by 0.4 Å, which one defect couldn't do to a wide boundary, so that barrier may depend on the cell's width.", "r²SCAN": -0.52, "PBEsol": -0.51, "RPBE": -0.44}, {"member": "In", "note": "For In in place of Cu, with one Cu vacancy, at the boundary: at its highest point in either direction the two sides have sheared by 0.4 Å, which one defect couldn't do to a wide boundary, so that barrier may depend on the cell's width. For In in place of Cu, with one Cu vacancy, at the boundary: its highest hop along [310] moves 4 atoms at once, by 6.7 Å in all, in a cell only 8.0 Å wide, so its barrier may depend on that width. ", "r²SCAN": -0.7, "PBEsol": -0.72, "RPBE": -0.6}, {"member": "Ta", "r²SCAN": -0.49, "PBEsol": -0.49, "RPBE": -0.35}, {"member": "Bi", "note": "For Bi in place of Cu, with one Cu vacancy, at the boundary: its highest hop along [-130] moves 4 atoms at once, by 6.9 Å in all, in a cell only 8.0 Å wide, so its barrier may depend on that width. ", "r²SCAN": -1.27, "PBEsol": -1.31, "RPBE": -1.14}], "agreement": {"margin": 0.05, "PBEsol against r²SCAN": {"on_each_member's_sign": {"agree": 20, "disagree": 0, "too_close_to_tell": 3}, "on_each_pair's_order": {"agree": 219, "disagree": 3, "too_close_to_tell": 31}, "mean_difference": 0.0178, "mean_absolute_difference_as_percent_of_the_mean_size": 7.8, "mean_absolute_difference_in_changes_between_members_as_percent_of_their_mean_size": 13.3}, "RPBE against r²SCAN": {"on_each_member's_sign": {"agree": 19, "disagree": 0, "too_close_to_tell": 4}, "on_each_pair's_order": {"agree": 219, "disagree": 0, "too_close_to_tell": 34}, "mean_difference": 0.0957, "mean_absolute_difference_as_percent_of_the_mean_size": 19.7, "mean_absolute_difference_in_changes_between_members_as_percent_of_their_mean_size": 17.2}}}, {"quantity": "activation energy in the easiest direction less the perfect crystal's, in eV", "methods_and_checks": [{"for": ["H", "C", "N", "O", "F", "Mg", "Al", "Si", "P", "S", "Cl", "Ti", "Ni", "Cu's own atoms", "Zn", "Zr", "Ru", "Pd", "Ag", "In", "Ta", "Bi"], "about": "r²SCAN forms and saddles in the DFT code, from a learned potential's search, with the other methods as single points on those structures, scaled to their own lattices. They're at 0 K, with one defect in a small periodic cell. Each activation energy counts from the lowest state in its own cell, so a boundary that binds the mover can have a higher one than the crystal and still carry more. H, B, C, N and O were made to travel only as interstitials. This sort missed its lab check, of activation energies in metals. Differences between guests in one metal were off by 0.41 eV, or 148% of their measured size. Differences between metals' self-diffusion were off by 0.50 eV, or 54% of their measured size. Most guests' measurements are of the triple product, which includes segregation, and were compared with the route's top over the guest in the perfect crystal. The median of three of our higher-energy boundaries stood for a polycrystal. Each was taken in its easiest direction, though a real polycrystal needs the harder ones too."}, {"for": ["Mn", "Co"], "about": "r²SCAN forms and saddles in the DFT code, from a learned potential's search, with the other methods as single points on those structures, scaled to their own lattices. They're at 0 K, with one defect in a small periodic cell. Each activation energy counts from the lowest state in its own cell, so a boundary that binds the mover can have a higher one than the crystal and still carry more. H, B, C, N and O were made to travel only as interstitials. This sort missed its lab check, of activation energies in metals. Differences between guests in one metal were off by 0.41 eV, or 148% of their measured size. Differences between metals' self-diffusion were off by 0.50 eV, or 54% of their measured size. Most guests' measurements are of the triple product, which includes segregation, and were compared with the route's top over the guest in the perfect crystal. The median of three of our higher-energy boundaries stood for a polycrystal. Each was taken in its easiest direction, though a real polycrystal needs the harder ones too."}], "members": [{"member": "H", "r²SCAN": -0.1, "PBEsol": -0.13, "RPBE": -0.09}, {"member": "C", "note": "For C as an interstitial, at the boundary: its highest hop along [-130] moves 5 atoms at once, by 7.5 Å in all, in a cell only 8.0 Å wide, so its barrier may depend on that width.", "r²SCAN": -0.47, "PBEsol": -0.46, "RPBE": -0.46}, {"member": "N", "note": "For N as an interstitial, at the boundary: its highest hop along [310] moves 5 atoms at once, by 6.4 Å in all, in a cell only 8.0 Å wide, so its barrier may depend on that width.", "r²SCAN": -0.6, "PBEsol": -0.59, "RPBE": -0.44}, {"member": "O", "r²SCAN": -0.35, "PBEsol": -0.33, "RPBE": -0.25}, {"member": "F", "note": "For F in place of Cu, with one Cu vacancy, at the boundary: at its highest point in either direction the two sides have sheared by 0.4 Å, which one defect couldn't do to a wide boundary, so that barrier may depend on the cell's width. For F as an interstitial, at the boundary: its highest hop along [310] moves 5 atoms at once, by 7.1 Å in all, in a cell only 8.0 Å wide, so its barrier may depend on that width.", "r²SCAN": -0.65, "PBEsol": -0.75, "RPBE": -0.58}, {"member": "Mg", "note": "For Mg in place of Cu, with one Cu vacancy, at the boundary: at its highest point in either direction the two sides have sheared by 0.4 Å, which one defect couldn't do to a wide boundary, so that barrier may depend on the cell's width. For Mg in place of Cu, with one Cu vacancy, at the boundary: its highest hop along [310] moves 4 atoms at once, by 6.6 Å in all, in a cell only 8.0 Å wide, so its barrier may depend on that width. ", "r²SCAN": -0.95, "PBEsol": -1.0, "RPBE": -0.82}, {"member": "Al", "note": "For Al in place of Cu, with one Cu vacancy, at the boundary: its highest hop along [-130] moves 4 atoms at once, by 6.4 Å in all, in a cell only 8.0 Å wide, so its barrier may depend on that width.", "r²SCAN": -0.99, "PBEsol": -1.06, "RPBE": -0.87}, {"member": "Si", "note": "For Si in place of Cu, with one Cu vacancy, at the boundary: at its highest point in either direction the two sides have sheared by 0.4 Å, which one defect couldn't do to a wide boundary, so that barrier may depend on the cell's width. For Si as an interstitial, or on a site beside an interstitial Cu atom, at the boundary: its highest hop along [310] moves 5 atoms at once, by 9.6 Å in all, in a cell only 8.0 Å wide, so its barrier may depend on that width.", "r²SCAN": -0.95, "PBEsol": -0.96, "RPBE": -0.81}, {"member": "P", "r²SCAN": -0.85, "PBEsol": -0.94, "RPBE": -0.79}, {"member": "S", "note": "For S as an interstitial, or on a site beside an interstitial Cu atom, at the boundary: its highest hop along [-130] moves 5 atoms at once, by 7.0 Å in all, in a cell only 8.0 Å wide, so its barrier may depend on that width.", "r²SCAN": -0.79, "PBEsol": -0.92, "RPBE": -0.73}, {"member": "Cl", "note": "For Cl in place of Cu, with one Cu vacancy, at the boundary: its highest hop along [310] moves 4 atoms at once, by 7.4 Å in all, in a cell only 8.0 Å wide, so its barrier may depend on that width.", "r²SCAN": -0.65, "PBEsol": -0.76, "RPBE": -0.56}, {"member": "Ti", "note": "For Ti in place of Cu, with one Cu vacancy, at the boundary: at its highest point in either direction the two sides have sheared by 0.4 Å, which one defect couldn't do to a wide boundary, so that barrier may depend on the cell's width. ", "r²SCAN": -1.0, "PBEsol": -1.06, "RPBE": -0.86}, {"member": "Mn", "note": "For Mn in place of Cu, with one Cu vacancy, at the boundary: at its highest point along [310] the two sides have sheared by 0.4 Å, which one defect couldn't do to a wide boundary, so that barrier may depend on the cell's width.", "r²SCAN": -0.97, "PBEsol": -1.02, "RPBE": -0.85}, {"member": "Co", "r²SCAN": -1.04, "PBEsol": -1.35, "RPBE": -1.05}, {"member": "Ni", "r²SCAN": -1.28, "PBEsol": -1.34, "RPBE": -1.12}, {"member": "Cu's own atoms", "r²SCAN": -1.15, "PBEsol": -1.22, "RPBE": -1.01}, {"member": "Zn", "r²SCAN": -1.01, "PBEsol": -1.07, "RPBE": -0.9}, {"member": "Zr", "note": "For Zr in place of Cu, with one Cu vacancy, at the boundary: in this narrow cell it can travel through its periodic image, by a closed row of displaced atoms or by leaving a part of itself behind, which is no lone defect's route. Such forms, and the hops whose proposed paths do so, were set aside. ", "r²SCAN": -0.73, "PBEsol": -0.82, "RPBE": -0.64}, {"member": "Ru", "note": "For Ru in place of Cu, with one Cu vacancy, at the boundary: at its highest point in either direction the two sides have sheared by 0.4 Å, which one defect couldn't do to a wide boundary, so that barrier may depend on the cell's width. ", "r²SCAN": -1.31, "PBEsol": -1.46, "RPBE": -1.29}, {"member": "Pd", "r²SCAN": -1.0, "PBEsol": -1.08, "RPBE": -0.92}, {"member": "Ag", "note": "For Ag in place of Cu, with one Cu vacancy, at the boundary: at its highest point along [310] the two sides have sheared by 0.4 Å, which one defect couldn't do to a wide boundary, so that barrier may depend on the cell's width.", "r²SCAN": -0.86, "PBEsol": -0.91, "RPBE": -0.76}, {"member": "In", "note": "For In in place of Cu, with one Cu vacancy, at the boundary: at its highest point in either direction the two sides have sheared by 0.4 Å, which one defect couldn't do to a wide boundary, so that barrier may depend on the cell's width. For In in place of Cu, with one Cu vacancy, at the boundary: its highest hop along [310] moves 4 atoms at once, by 6.7 Å in all, in a cell only 8.0 Å wide, so its barrier may depend on that width. ", "r²SCAN": -0.82, "PBEsol": -0.89, "RPBE": -0.73}, {"member": "Ta", "r²SCAN": -0.93, "PBEsol": -0.98, "RPBE": -0.92}, {"member": "Bi", "note": "For Bi in place of Cu, with one Cu vacancy, at the boundary: its highest hop along [-130] moves 4 atoms at once, by 6.9 Å in all, in a cell only 8.0 Å wide, so its barrier may depend on that width. ", "r²SCAN": -0.6, "PBEsol": -0.63, "RPBE": -0.49}], "agreement": {"margin": 0.05, "PBEsol against r²SCAN": {"on_each_member's_sign": {"agree": 24, "disagree": 0}, "on_each_pair's_order": {"agree": 231, "disagree": 1, "too_close_to_tell": 44}, "mean_difference": -0.07, "mean_absolute_difference_as_percent_of_the_mean_size": 8.8, "mean_absolute_difference_in_changes_between_members_as_percent_of_their_mean_size": 20.8}, "RPBE against r²SCAN": {"on_each_member's_sign": {"agree": 24, "disagree": 0}, "on_each_pair's_order": {"agree": 228, "disagree": 1, "too_close_to_tell": 47}, "mean_difference": 0.0879, "mean_absolute_difference_as_percent_of_the_mean_size": 10.6, "mean_absolute_difference_in_changes_between_members_as_percent_of_their_mean_size": 18.3}}}, {"quantity": "activation energy of that mover's dilute flux in the easiest direction less the perfect crystal's, in eV (with the segregation energy counted)", "methods_and_checks": [{"for": ["H", "C", "N", "O", "F", "Mg", "Al", "Si", "P", "S", "Cl", "Ti", "Ni", "Zn", "Zr", "Ru", "Pd", "Ag", "In", "Ta", "Bi"], "about": "r²SCAN forms and saddles in the DFT code, from a learned potential's search, with the other methods as single points on those structures, scaled to their own lattices. They're at 0 K, with one defect in a small periodic cell. Each activation energy counts from the lowest state in its own cell, so a boundary that binds the mover can have a higher one than the crystal and still carry more. H, B, C, N and O were made to travel only as interstitials. This sort missed its lab check, of activation energies in metals. Differences between guests in one metal were off by 0.41 eV, or 148% of their measured size. Differences between metals' self-diffusion were off by 0.50 eV, or 54% of their measured size. Most guests' measurements are of the triple product, which includes segregation, and were compared with the route's top over the guest in the perfect crystal. The median of three of our higher-energy boundaries stood for a polycrystal. Each was taken in its easiest direction, though a real polycrystal needs the harder ones too."}, {"for": ["Mn", "Co"], "about": "r²SCAN forms and saddles in the DFT code, from a learned potential's search, with the other methods as single points on those structures, scaled to their own lattices. They're at 0 K, with one defect in a small periodic cell. Each activation energy counts from the lowest state in its own cell, so a boundary that binds the mover can have a higher one than the crystal and still carry more. H, B, C, N and O were made to travel only as interstitials. This sort missed its lab check, of activation energies in metals. Differences between guests in one metal were off by 0.41 eV, or 148% of their measured size. Differences between metals' self-diffusion were off by 0.50 eV, or 54% of their measured size. Most guests' measurements are of the triple product, which includes segregation, and were compared with the route's top over the guest in the perfect crystal. The median of three of our higher-energy boundaries stood for a polycrystal. Each was taken in its easiest direction, though a real polycrystal needs the harder ones too."}], "members": [{"member": "H", "r²SCAN": -0.29, "PBEsol": -0.26, "RPBE": -0.24}, {"member": "C", "note": "For C as an interstitial, at the boundary: its highest hop along [-130] moves 5 atoms at once, by 7.5 Å in all, in a cell only 8.0 Å wide, so its barrier may depend on that width.", "r²SCAN": -1.34, "PBEsol": -1.37, "RPBE": -1.06}, {"member": "N", "note": "For N as an interstitial, at the boundary: its highest hop along [310] moves 5 atoms at once, by 6.4 Å in all, in a cell only 8.0 Å wide, so its barrier may depend on that width.", "r²SCAN": -1.26, "PBEsol": -1.26, "RPBE": -0.93}, {"member": "O", "r²SCAN": -1.2, "PBEsol": -1.21, "RPBE": -0.97}, {"member": "F", "note": "For F in place of Cu, with one Cu vacancy, at the boundary: at its highest point in either direction the two sides have sheared by 0.4 Å, which one defect couldn't do to a wide boundary, so that barrier may depend on the cell's width. For F as an interstitial, at the boundary: its highest hop along [310] moves 5 atoms at once, by 7.1 Å in all, in a cell only 8.0 Å wide, so its barrier may depend on that width.", "r²SCAN": -1.42, "PBEsol": -1.45, "RPBE": -1.24}, {"member": "Mg", "note": "For Mg in place of Cu, with one Cu vacancy, at the boundary: at its highest point in either direction the two sides have sheared by 0.4 Å, which one defect couldn't do to a wide boundary, so that barrier may depend on the cell's width. For Mg in place of Cu, with one Cu vacancy, at the boundary: its highest hop along [310] moves 4 atoms at once, by 6.6 Å in all, in a cell only 8.0 Å wide, so its barrier may depend on that width. ", "r²SCAN": -1.42, "PBEsol": -1.49, "RPBE": -1.23}, {"member": "Al", "note": "For Al in place of Cu, with one Cu vacancy, at the boundary: its highest hop along [-130] moves 4 atoms at once, by 6.4 Å in all, in a cell only 8.0 Å wide, so its barrier may depend on that width.", "r²SCAN": -1.08, "PBEsol": -1.19, "RPBE": -0.92}, {"member": "Si", "note": "For Si in place of Cu, with one Cu vacancy, at the boundary: at its highest point in either direction the two sides have sheared by 0.4 Å, which one defect couldn't do to a wide boundary, so that barrier may depend on the cell's width. For Si as an interstitial, or on a site beside an interstitial Cu atom, at the boundary: its highest hop along [310] moves 5 atoms at once, by 9.6 Å in all, in a cell only 8.0 Å wide, so its barrier may depend on that width.", "r²SCAN": -1.09, "PBEsol": -1.11, "RPBE": -0.94}, {"member": "P", "r²SCAN": -1.35, "PBEsol": -1.4, "RPBE": -1.23}, {"member": "S", "note": "For S as an interstitial, or on a site beside an interstitial Cu atom, at the boundary: its highest hop along [-130] moves 5 atoms at once, by 7.0 Å in all, in a cell only 8.0 Å wide, so its barrier may depend on that width.", "r²SCAN": -1.49, "PBEsol": -1.55, "RPBE": -1.31}, {"member": "Cl", "note": "For Cl in place of Cu, with one Cu vacancy, at the boundary: its highest hop along [310] moves 4 atoms at once, by 7.4 Å in all, in a cell only 8.0 Å wide, so its barrier may depend on that width.", "r²SCAN": -1.6, "PBEsol": -1.56, "RPBE": -1.39}, {"member": "Ti", "note": "For Ti in place of Cu, with one Cu vacancy, at the boundary: at its highest point in either direction the two sides have sheared by 0.4 Å, which one defect couldn't do to a wide boundary, so that barrier may depend on the cell's width. ", "r²SCAN": -1.3, "PBEsol": -1.35, "RPBE": -1.09}, {"member": "Mn", "note": "For Mn in place of Cu, with one Cu vacancy, at the boundary: at its highest point along [310] the two sides have sheared by 0.4 Å, which one defect couldn't do to a wide boundary, so that barrier may depend on the cell's width.", "r²SCAN": -1.22, "PBEsol": -1.16, "RPBE": -0.99}, {"member": "Co", "r²SCAN": -1.1, "PBEsol": -1.34, "RPBE": -1.05}, {"member": "Ni", "r²SCAN": -1.27, "PBEsol": -1.32, "RPBE": -1.11}, {"member": "Zn", "r²SCAN": -1.13, "PBEsol": -1.2, "RPBE": -1.01}, {"member": "Zr", "note": "For Zr in place of Cu, with one Cu vacancy, at the boundary: in this narrow cell it can travel through its periodic image, by a closed row of displaced atoms or by leaving a part of itself behind, which is no lone defect's route. Such forms, and the hops whose proposed paths do so, were set aside. ", "r²SCAN": -1.6, "PBEsol": -1.67, "RPBE": -1.35}, {"member": "Ru", "note": "For Ru in place of Cu, with one Cu vacancy, at the boundary: at its highest point in either direction the two sides have sheared by 0.4 Å, which one defect couldn't do to a wide boundary, so that barrier may depend on the cell's width. ", "r²SCAN": -1.4, "PBEsol": -1.51, "RPBE": -1.26}, {"member": "Pd", "r²SCAN": -1.31, "PBEsol": -1.37, "RPBE": -1.14}, {"member": "Ag", "note": "For Ag in place of Cu, with one Cu vacancy, at the boundary: at its highest point along [310] the two sides have sheared by 0.4 Å, which one defect couldn't do to a wide boundary, so that barrier may depend on the cell's width.", "r²SCAN": -1.38, "PBEsol": -1.42, "RPBE": -1.2}, {"member": "In", "note": "For In in place of Cu, with one Cu vacancy, at the boundary: at its highest point in either direction the two sides have sheared by 0.4 Å, which one defect couldn't do to a wide boundary, so that barrier may depend on the cell's width. For In in place of Cu, with one Cu vacancy, at the boundary: its highest hop along [310] moves 4 atoms at once, by 6.7 Å in all, in a cell only 8.0 Å wide, so its barrier may depend on that width. ", "r²SCAN": -1.53, "PBEsol": -1.6, "RPBE": -1.33}, {"member": "Ta", "r²SCAN": -1.41, "PBEsol": -1.47, "RPBE": -1.27}, {"member": "Bi", "note": "For Bi in place of Cu, with one Cu vacancy, at the boundary: its highest hop along [-130] moves 4 atoms at once, by 6.9 Å in all, in a cell only 8.0 Å wide, so its barrier may depend on that width. ", "r²SCAN": -1.87, "PBEsol": -1.94, "RPBE": -1.63}], "agreement": {"margin": 0.05, "PBEsol against r²SCAN": {"on_each_member's_sign": {"agree": 23, "disagree": 0}, "on_each_pair's_order": {"agree": 198, "disagree": 3, "too_close_to_tell": 52}, "mean_difference": -0.0496, "mean_absolute_difference_as_percent_of_the_mean_size": 4.7, "mean_absolute_difference_in_changes_between_members_as_percent_of_their_mean_size": 21.3}, "RPBE against r²SCAN": {"on_each_member's_sign": {"agree": 23, "disagree": 0}, "on_each_pair's_order": {"agree": 195, "disagree": 4, "too_close_to_tell": 54}, "mean_difference": 0.181, "mean_absolute_difference_as_percent_of_the_mean_size": 13.9, "mean_absolute_difference_in_changes_between_members_as_percent_of_their_mean_size": 25.5}}}]}